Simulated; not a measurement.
{"material": "Pm-3m LaZn(110) on C2/c Y₂SiO₅(20-1)", "family": "metals on semiconductors and insulators", "design": {"substrate": "Y2SiO5", "film": "LaZn", "fit": 1}, "method": "One abrupt interface between two stoichiometric slabs in vacuum, at 0 K, with the film strained to the substrate. Indices are on the axes of each space group's standard setting. Each crystal was relaxed beforehand in r²SCAN+rVV10 in VASP. The learned potential PET-MAD ranked its faces and endings, and with D3 chose the arrangement, and but for magnetic metals and some other magnets set the film's thinning and inner displacements and each slab's far face, which DFT holds as they are. r²SCAN+rVV10 in our DFT code (PAW, 480 eV, dipole correction) relaxed up to 6 Å on each side of the interface, and the same atoms of each slab alone, for up to three pairs of endings. The values are those of the pair with the highest work of separation less the cost of its two cuts, which is the potential's less what the bare slabs gain in DFT. Band edges are those of the unstrained bulk crystals in HSE06, plus any spin–orbit shift from r²SCAN in VASP, lined up by the atoms' potentials in each slab's middle, and followed to the interface along any field there.", "check_against_measurements": {"summary": "The barriers were compared with published measurements on 249 pairs, whatever face was measured and with a pair's two barriers related by its measured gap, and were 0.45 eV off for electrons and 0.53 for holes (root mean square), with the largest misses on wide gaps. Their differences between two substrates under one metal beat predicting none, though for electrons only narrowly without the gaps of over 5 eV, but those between two metals on one substrate didn't: they were 0.44 eV off against 0.38, though 70% of those measured at 0.2 eV or more had the right sign. The works were compared with those of 62 pairs, mostly from liquid drops on ceramics or glass and then raised by 28% (the median by which the solid metals' calculated surface energies exceed their liquids' measured surface tensions), and were 0.76 J/m² too high on average, most of all on nitrides, SiC and diamond, and their differences were worse than predicting none (1.04 against 0.54 J/m²). The dipole is unchecked. Where two metals' barriers were calculated to differ by 0.65 eV or more, the measured difference was typically a third of that, so a ranking of metals is the calculation's, and may not hold in real contacts. The 25 electron barriers that were calculated at 0.6 eV or less, with 1.5 eV or more for holes, were 0.5 eV too low on average. About a fifth of the library was added after this comparison: most of its magnets, ordered alloys and semimetals, every crystal of over 24 atoms, and those with Pr, Nd or a noble gas. Eleven electron barriers with those metals, seven of them Cr's, were then 0.77 eV off, or 0.43 without Cr on BN, which was 2.2 eV too low. Three more were stopped unfinished.", "properties": {"electron barrier": {"bar": "missed, with an error in a change of substrate of 0.63 eV, against a bar of 0.40 and 1.31 for predicting no change", "least_change_taken_as_resolved": "0.65 eV"}, "hole barrier": {"bar": "missed, with an error in a change of substrate of 0.80 eV, against a bar of 0.40 and 1.71 for predicting no change", "least_change_taken_as_resolved": "0.8 eV"}}, "failed": {"a barrier's change between two metals on one substrate": "an error of 0.44 eV, against a bar of 0.40 and 0.38 for predicting no change", "work of separation": "an error in a change of 1.04 J/m², against a bar of 0.45 and 0.54 for predicting no change"}}, "known_limit": "Against measurements of liquid metals on crystals with a gap, this method's works of separation did worse than predicting no change. They are those of ideal, clean faces, and can be many times the measured ones, above all on diamond, SiC and nitrides. Our DFT code often warns that a k-mesh, which is shifted off Γ, lacks the crystal's symmetry. For 107 bulk crystals with that warning, the HSE06 gaps were within 0.1 eV of VASP's. Its effect on the slabs is untested.", "warnings": ["Only those faces of Y₂SiO₅ that have small cells were tried, so it may have one of lower energy.", "Nothing tests how far the two crystals would react in time, or whether this interface could be grown. Other faces, endings or oxygen contents can give very different values."], "caution": "Some of these results are doubtful; see the notes after them.", "substrate": {"formula": "Y2SiO5", "space_group": "C2/c", "lattice_lengths_A": [14.412, 6.704, 10.377], "face": "(20-1)", "cells_in_the_ending": 1, "outer_planes_before_relaxing": "O, YO at 1.0 Å, YSiO₂ at 1.5 Å, O at 1.6 Å", "on_the_relaxed_bare_face": "each element's outermost atom lies at a depth of 0.0 Å for O, 0.9 Å for Y and 1.1 Å for Si", "hse06_gap_eV": 6.56, "r2scan_rvv10_gap_without_spin_orbit_coupling_eV": 5.42, "spin_orbit_coupling_included": true, "bare_ionisation_energy_eV": 7.45, "bare_electron_affinity_eV": 0.89}, "film": {"formula": "LaZn", "space_group": "Pm-3m", "lattice_lengths_A": [3.736, 3.736, 3.736], "face": "(110)", "cells_in_the_ending": 1, "outer_planes_before_relaxing": "LaZn, LaZn at 2.6 Å", "on_the_relaxed_bare_face": "each element's outermost atom lies at a depth of 0.0 Å for La and 0.1 Å for Zn", "note": "The lattice lengths are the unstrained crystal's, and the bare levels the strained film's.", "bare_work_function_eV": 3.14}, "fit": "6 cells of LaZn(110) on 2 of Y₂SiO₅(20-1), with [1-11] along [010], in 119.8 Å² and 252 atoms; the film is strained by +3.6% and −2.4% in the plane and −0.3% along its normal", "values": {"electron_barrier_eV": 1.68, "hole_barrier_eV": 4.88, "work_of_separation_J_per_m2": 1.53, "shortest_distance_across_A": 2.34, "interface_dipole_eV": 0.57}, "standard_errors": {}, "definitions": {"electron_barrier_eV": "The substrate's conduction edge less the Fermi level.", "hole_barrier_eV": "The Fermi level less the substrate's valence edge.", "work_of_separation_J_per_m2": "The energy to part the interface into two relaxed slabs, with the film still strained.", "shortest_distance_across_A": "The shortest distance between an atom of the substrate and one of the film.", "interface_dipole_eV": "How far joining raises the film's levels against the substrate's, from where a common vacuum level puts them."}, "search": ["the learned potential PET-MAD, with D3's dispersion, relaxed 32 placings, and has a work of separation of 1.64 J/m² for this one", "Y₂SiO₅ ends, before relaxing and in one cell of its face, in O, YO at 1.0 Å, YSiO₂ at 1.5 Å, O at 1.6 Å", "LaZn ends, before relaxing and in one cell of its face, in LaZn, LaZn at 2.6 Å"], "other_endings": [], "bonding": "shortest distance across 2.34 Å (La–O, the film's atom first); contacts within 1.17 times their covalent radii and 0.7 Å of both atoms' shortest: La–O 10.0 per nm² at 2.34–2.82 Å, Zn–Y 5.8 per nm² at 2.99–3.63 Å, La–Si 0.8 per nm² at 3.18 Å", "structure": {"cell_A": [[6.704, 0.0, 0.0], [0.0, 17.875, 0.0], [0.0, 0.0, 46.08]], "symbols": "O O Y O Si Y O O O O Y Si O Y O O O O Y O Si Y O O O O Y Si O Y O O O O Y O Si Y O O O O Y Si O Y O O O O Y O Si Y O O O O Y Si O Y O O O O Y O Si Y O O O O Y Si O Y O O O O Y O Si Y O O O O Y Si O Y O O O O Y O Si Y O O O O Y Si O Y O O O O Y O Si Y O O O O Y Si O Y O O O O Y O Si Y O O O O Y Si O Y O O O O Y O Si Y O O O O Y Si O Y O O O O Y O Si Y O O O O Y Si O Y O O O O Y O Si Y O O O O Y Si O Y O O La Zn La Zn La Zn La Zn La Zn La Zn La Zn La Zn La Zn La Zn La Zn La Zn La Zn La Zn La Zn La Zn La Zn La Zn La Zn La Zn La Zn La Zn La Zn La Zn La Zn La Zn La Zn La Zn La Zn La Zn", "substrate_atoms": 192, "positions_from_the_learned_potential_A": [[3.13, 0.92, 6.61], [0.35, 5.81, 7.16], [4.96, 5.24, 7.54], [4.93, 7.51, 7.56], [2.76, 1.95, 7.76], [0.36, 7.99, 7.73], [2.53, 8.72, 7.98], [3.58, 3.39, 7.64], [3.18, 6.13, 8.58], [3.43, 1.19, 9.09], [5.62, 1.94, 8.62], [3.66, 7.71, 8.55], [1.22, 2.35, 8.23], [1.45, 4.76, 8.71], [5.94, 4.15, 9.09], [0.81, 6.86, 9.71], [4.19, 8.21, 10.0], [6.09, 1.83, 10.66], [1.71, 1.26, 10.8], [1.45, 3.86, 10.98], [0.59, 7.22, 11.26], [5.89, 4.04, 11.33], [3.84, 4.97, 11.43], [6.63, 8.68, 11.54], [3.36, 2.42, 11.89], [6.27, 6.15, 11.92], [4.2, 7.12, 12.0], [2.74, 3.92, 12.02], [1.94, 7.29, 12.21], [5.06, 0.92, 12.41], [0.65, 0.38, 12.62], [5.72, 2.97, 13.28], [2.37, 4.36, 13.53], [4.0, 6.96, 14.19], [1.71, 6.41, 14.4], [5.29, 0.04, 14.59], [6.09, 3.41, 14.79], [0.85, 0.22, 14.8], [2.91, 1.18, 14.89], [0.01, 4.91, 14.92], [6.7, 7.56, 15.43], [0.44, 2.36, 15.46], [2.5, 3.32, 15.54], [3.96, 0.13, 15.56], [4.77, 3.5, 15.75], [4.99, 6.06, 15.95], [2.7, 5.52, 16.15], [4.33, 8.11, 16.82], [4.33, 0.57, 17.07], [2.7, 3.16, 17.73], [4.99, 2.62, 17.94], [4.77, 5.18, 18.13], [3.96, 8.55, 18.33], [2.5, 5.36, 18.34], [0.44, 6.33, 18.43], [6.7, 1.12, 18.46], [0.01, 3.77, 18.96], [2.91, 7.5, 19.0], [0.85, 8.47, 19.08], [6.09, 5.27, 19.1], [5.29, 8.64, 19.29], [1.71, 2.27, 19.49], [4.0, 1.73, 19.69], [2.37, 4.32, 20.36], [5.72, 5.71, 20.61], [0.65, 8.31, 21.27], [5.06, 7.76, 21.48], [1.94, 1.39, 21.67], [2.76, 4.73, 21.86], [4.22, 1.57, 21.84], [6.29, 2.53, 22.09], [3.38, 6.23, 22.02], [3.28, 8.95, 22.38], [3.82, 3.7, 22.52], [5.87, 4.67, 22.58], [0.63, 1.44, 22.68], [1.43, 4.77, 22.84], [1.68, 7.41, 22.98], [6.12, 6.84, 23.24], [4.3, 0.52, 23.9], [1.0, 1.76, 24.23], [6.11, 4.53, 24.86], [1.61, 3.88, 24.97], [1.5, 6.35, 25.17], [3.91, 1.11, 25.33], [5.87, 6.71, 25.38], [3.79, 7.67, 25.0], [3.45, 2.67, 25.39], [3.73, 5.44, 26.37], [6.15, 8.96, 26.08], [0.66, 0.67, 26.33], [2.85, 6.76, 25.96], [5.19, 1.21, 26.37], [5.23, 3.54, 26.59], [0.75, 2.87, 26.78], [2.62, 7.71, 27.25], [6.48, 9.86, 6.61], [3.7, 14.74, 7.16], [1.61, 14.17, 7.54], [1.58, 16.45, 7.56], [6.11, 10.89, 7.76], [3.71, 16.93, 7.73], [5.88, 17.66, 7.98], [0.23, 12.32, 7.64], [6.53, 15.07, 8.58], [0.08, 10.12, 9.09], [2.27, 10.87, 8.62], [0.31, 16.64, 8.55], [4.58, 11.28, 8.23], [4.8, 13.7, 8.71], [2.59, 13.08, 9.09], [4.16, 15.8, 9.71], [0.84, 17.15, 10.0], [2.74, 10.77, 10.66], [5.07, 10.2, 10.8], [4.8, 12.8, 10.98], [3.94, 16.16, 11.26], [2.54, 12.97, 11.33], [0.49, 13.9, 11.43], [3.28, 17.62, 11.54], [0.01, 11.36, 11.89], [2.91, 15.09, 11.92], [0.85, 16.05, 12.0], [6.09, 12.86, 12.02], [5.29, 16.23, 12.21], [1.71, 9.86, 12.41], [4.0, 9.31, 12.62], [2.37, 11.91, 13.28], [5.72, 13.3, 13.53], [0.65, 15.89, 14.19], [5.06, 15.35, 14.4], [1.94, 8.98, 14.59], [2.74, 12.34, 14.79], [4.2, 9.15, 14.8], [6.27, 10.12, 14.89], [3.36, 13.85, 14.92], [3.34, 16.5, 15.43], [3.79, 11.29, 15.46], [5.86, 12.26, 15.54], [0.61, 9.07, 15.56], [1.41, 12.44, 15.75], [1.64, 15.0, 15.95], [6.06, 14.46, 16.15], [0.98, 17.05, 16.82], [0.98, 9.51, 17.07], [6.06, 12.1, 17.73], [1.64, 11.56, 17.94], [1.41, 14.12, 18.13], [0.61, 17.49, 18.33], [5.86, 14.3, 18.34], [3.79, 15.26, 18.43], [3.34, 10.05, 18.46], [3.36, 12.71, 18.96], [6.27, 16.44, 19.0], [4.2, 17.4, 19.08], [2.74, 14.21, 19.1], [1.94, 17.58, 19.29], [5.06, 11.21, 19.49], [0.65, 10.66, 19.69], [5.72, 13.26, 20.36], [2.37, 14.65, 20.61], [4.0, 17.24, 21.27], [1.71, 16.7, 21.48], [5.29, 10.33, 21.67], [6.1, 13.66, 21.87], [0.88, 10.49, 21.84], [2.94, 11.5, 22.02], [0.03, 15.16, 22.03], [6.67, 17.85, 22.44], [0.47, 12.62, 22.51], [2.49, 13.62, 22.58], [3.96, 10.4, 22.65], [4.78, 13.71, 22.86], [5.03, 16.35, 22.95], [2.76, 15.81, 23.22], [0.92, 9.42, 23.9], [4.26, 10.74, 24.21], [2.65, 13.54, 24.86], [4.88, 12.85, 25.04], [4.8, 15.43, 25.11], [0.47, 10.0, 25.33], [2.59, 15.72, 25.37], [0.51, 16.53, 25.13], [6.66, 11.54, 25.32], [6.67, 14.19, 26.37], [2.88, 0.08, 26.11], [3.91, 9.64, 26.27], [6.13, 15.68, 25.98], [1.72, 10.16, 26.38], [1.64, 12.5, 26.5], [3.86, 11.86, 26.76], [5.92, 16.61, 27.29], [1.04, 0.13, 39.47], [4.4, 0.13, 39.38], [3.26, 16.52, 36.83], [2.15, 1.63, 36.97], [1.03, 0.14, 34.27], [4.38, 0.14, 34.27], [3.22, 16.42, 31.57], [2.42, 1.66, 31.6], [4.17, 0.08, 28.42], [1.15, 0.1, 29.69], [3.27, 3.11, 39.47], [6.63, 3.11, 39.38], [5.5, 1.63, 36.83], [4.38, 4.61, 36.97], [3.26, 3.12, 34.27], [6.61, 3.12, 34.27], [5.7, 1.51, 31.68], [3.87, 4.45, 31.55], [1.78, 3.08, 28.92], [5.15, 3.53, 29.51], [1.04, 9.07, 39.47], [4.4, 9.07, 39.38], [3.26, 7.58, 36.83], [2.15, 10.57, 36.97], [1.03, 9.08, 34.27], [4.38, 9.08, 34.27], [2.96, 7.62, 31.83], [2.29, 10.47, 31.03], [0.75, 8.88, 28.43], [4.36, 9.25, 29.54], [5.51, 6.09, 39.47], [2.16, 6.09, 39.38], [1.03, 4.61, 36.83], [6.62, 7.59, 36.97], [5.5, 6.1, 34.27], [2.15, 6.1, 34.27], [0.56, 4.83, 31.7], [6.06, 7.52, 30.99], [3.89, 6.29, 28.9], [0.13, 5.8, 28.76], [3.27, 12.05, 39.47], [6.63, 12.05, 39.38], [5.5, 10.56, 36.83], [4.38, 13.55, 36.97], [3.26, 12.06, 34.27], [6.61, 12.06, 34.27], [5.77, 10.53, 31.84], [5.11, 13.77, 31.52], [4.11, 12.2, 29.05], [0.62, 11.9, 29.43], [5.51, 15.03, 39.47], [2.16, 15.03, 39.38], [1.03, 13.54, 36.83], [6.62, 16.53, 36.97], [5.5, 15.04, 34.27], [2.15, 15.04, 34.27], [1.6, 13.43, 31.82], [6.54, 16.41, 31.63], [6.7, 15.03, 28.98], [2.96, 15.03, 28.73]], "relaxed_positions_A": [[3.13, 0.92, 6.61], [0.35, 5.81, 7.16], [4.96, 5.24, 7.54], [4.93, 7.51, 7.56], [2.76, 1.95, 7.76], [0.36, 7.99, 7.73], [2.53, 8.72, 7.98], [3.58, 3.39, 7.64], [3.18, 6.13, 8.58], [3.43, 1.19, 9.09], [5.62, 1.94, 8.62], [3.66, 7.71, 8.55], [1.22, 2.35, 8.23], [1.45, 4.76, 8.71], [5.94, 4.15, 9.09], [0.81, 6.86, 9.71], [4.19, 8.21, 10.0], [6.09, 1.83, 10.66], [1.71, 1.26, 10.8], [1.45, 3.86, 10.98], [0.59, 7.22, 11.26], [5.89, 4.04, 11.33], [3.84, 4.97, 11.43], [6.63, 8.68, 11.54], [3.36, 2.42, 11.89], [6.27, 6.15, 11.92], [4.2, 7.12, 12.0], [2.74, 3.92, 12.02], [1.94, 7.29, 12.21], [5.06, 0.92, 12.41], [0.65, 0.38, 12.62], [5.72, 2.97, 13.28], [2.37, 4.36, 13.53], [4.0, 6.96, 14.19], [1.71, 6.41, 14.4], [5.29, 0.04, 14.59], [6.09, 3.41, 14.79], [0.85, 0.22, 14.8], [2.91, 1.18, 14.89], [0.01, 4.91, 14.92], [6.7, 7.56, 15.43], [0.44, 2.36, 15.46], [2.5, 3.32, 15.54], [3.96, 0.13, 15.56], [4.77, 3.5, 15.75], [4.99, 6.06, 15.95], [2.7, 5.52, 16.15], [4.33, 8.11, 16.82], [4.33, 0.57, 17.07], [2.7, 3.16, 17.73], [4.99, 2.62, 17.94], [4.77, 5.18, 18.13], [3.96, 8.55, 18.33], [2.5, 5.36, 18.34], [0.44, 6.33, 18.43], [6.7, 1.12, 18.46], [0.01, 3.77, 18.96], [2.91, 7.5, 19.0], [0.85, 8.47, 19.08], [6.09, 5.27, 19.1], [5.29, 8.64, 19.29], [1.71, 2.27, 19.49], [4.0, 1.73, 19.69], [2.37, 4.32, 20.36], [5.72, 5.71, 20.61], [0.65, 8.31, 21.27], [5.06, 7.76, 21.48], [1.94, 1.39, 21.67], [2.76, 4.74, 21.87], [4.23, 1.56, 21.86], [6.29, 2.54, 22.01], [3.36, 6.25, 21.99], [3.27, 8.96, 22.36], [3.86, 3.71, 22.47], [5.89, 4.66, 22.61], [0.62, 1.46, 22.66], [1.45, 4.77, 22.86], [1.69, 7.43, 23.01], [6.09, 6.84, 23.22], [4.29, 0.51, 23.88], [0.94, 1.8, 24.21], [6.06, 4.52, 24.86], [1.57, 3.9, 25.06], [1.41, 6.41, 25.17], [3.85, 1.1, 25.31], [5.8, 6.7, 25.36], [3.71, 7.69, 24.97], [3.4, 2.66, 25.33], [3.62, 5.41, 26.28], [6.11, 8.92, 26.03], [0.58, 0.64, 26.29], [2.78, 6.78, 25.95], [5.13, 1.2, 26.35], [5.15, 3.52, 26.61], [0.67, 2.83, 26.78], [2.6, 7.67, 27.28], [6.48, 9.86, 6.61], [3.7, 14.74, 7.16], [1.61, 14.17, 7.54], [1.58, 16.45, 7.56], [6.11, 10.89, 7.76], [3.71, 16.93, 7.73], [5.88, 17.66, 7.98], [0.23, 12.32, 7.64], [6.53, 15.07, 8.58], [0.08, 10.12, 9.09], [2.27, 10.87, 8.62], [0.31, 16.64, 8.55], [4.58, 11.28, 8.23], [4.8, 13.7, 8.71], [2.59, 13.08, 9.09], [4.16, 15.8, 9.71], [0.84, 17.15, 10.0], [2.74, 10.77, 10.66], [5.07, 10.2, 10.8], [4.8, 12.8, 10.98], [3.94, 16.16, 11.26], [2.54, 12.97, 11.33], [0.49, 13.9, 11.43], [3.28, 17.62, 11.54], [0.01, 11.36, 11.89], [2.91, 15.09, 11.92], [0.85, 16.05, 12.0], [6.09, 12.86, 12.02], [5.29, 16.23, 12.21], [1.71, 9.86, 12.41], [4.0, 9.31, 12.62], [2.37, 11.91, 13.28], [5.72, 13.3, 13.53], [0.65, 15.89, 14.19], [5.06, 15.35, 14.4], [1.94, 8.98, 14.59], [2.74, 12.34, 14.79], [4.2, 9.15, 14.8], [6.27, 10.12, 14.89], [3.36, 13.85, 14.92], [3.34, 16.5, 15.43], [3.79, 11.29, 15.46], [5.86, 12.26, 15.54], [0.61, 9.07, 15.56], [1.41, 12.44, 15.75], [1.64, 15.0, 15.95], [6.06, 14.46, 16.15], [0.98, 17.05, 16.82], [0.98, 9.51, 17.07], [6.06, 12.1, 17.73], [1.64, 11.56, 17.94], [1.41, 14.12, 18.13], [0.61, 17.49, 18.33], [5.86, 14.3, 18.34], [3.79, 15.26, 18.43], [3.34, 10.05, 18.46], [3.36, 12.71, 18.96], [6.27, 16.44, 19.0], [4.2, 17.4, 19.08], [2.74, 14.21, 19.1], [1.94, 17.58, 19.29], [5.06, 11.21, 19.49], [0.65, 10.66, 19.69], [5.72, 13.26, 20.36], [2.37, 14.65, 20.61], [4.0, 17.24, 21.27], [1.71, 16.7, 21.48], [5.29, 10.33, 21.67], [6.09, 13.66, 21.88], [0.89, 10.49, 21.86], [2.94, 11.51, 21.96], [0.02, 15.17, 22.0], [6.66, 17.86, 22.41], [0.48, 12.62, 22.49], [2.5, 13.62, 22.61], [3.95, 10.42, 22.63], [4.78, 13.72, 22.86], [5.03, 16.35, 22.98], [2.74, 15.81, 23.2], [0.91, 9.43, 23.88], [4.21, 10.78, 24.19], [2.6, 13.53, 24.86], [4.84, 12.87, 25.09], [4.73, 15.45, 25.11], [0.44, 9.99, 25.32], [2.53, 15.71, 25.36], [0.43, 16.5, 25.05], [6.62, 11.52, 25.31], [6.58, 14.16, 26.33], [2.81, 0.07, 26.05], [3.9, 9.67, 26.27], [6.08, 15.67, 25.97], [1.7, 10.13, 26.36], [1.58, 12.49, 26.54], [3.81, 11.87, 26.76], [5.92, 16.62, 27.28], [1.21, 0.19, 39.55], [4.57, 0.19, 39.46], [3.44, 16.58, 36.91], [2.32, 1.69, 37.05], [1.2, 0.2, 34.35], [4.56, 0.2, 34.35], [3.4, 16.39, 31.67], [2.66, 1.54, 31.5], [4.14, 0.09, 28.46], [1.16, -0.07, 29.8], [3.45, 3.17, 39.55], [6.81, 3.17, 39.46], [5.67, 1.69, 36.91], [4.56, 4.67, 37.05], [3.44, 3.18, 34.35], [6.79, 3.18, 34.35], [5.89, 1.48, 31.75], [4.51, 4.76, 31.69], [1.52, 2.99, 28.95], [4.69, 3.26, 29.56], [1.21, 9.13, 39.55], [4.57, 9.13, 39.46], [3.44, 7.64, 36.91], [2.32, 10.63, 37.05], [1.2, 9.14, 34.35], [4.56, 9.14, 34.35], [3.15, 7.75, 31.95], [2.35, 10.48, 30.88], [0.73, 8.86, 28.46], [4.35, 9.26, 29.47], [5.68, 6.15, 39.55], [2.34, 6.15, 39.46], [1.2, 4.67, 36.91], [6.79, 7.65, 37.05], [5.67, 6.16, 34.35], [2.32, 6.16, 34.35], [1.05, 4.86, 31.66], [6.1, 7.37, 30.95], [3.82, 6.21, 28.9], [0.06, 5.77, 28.76], [3.45, 12.11, 39.55], [6.81, 12.11, 39.46], [5.67, 10.62, 36.91], [4.56, 13.61, 37.05], [3.44, 12.12, 34.35], [6.79, 12.12, 34.35], [5.82, 10.56, 31.86], [5.26, 13.71, 31.68], [4.19, 12.26, 29.03], [0.66, 11.92, 29.43], [5.68, 15.09, 39.55], [2.34, 15.08, 39.46], [1.2, 13.6, 36.91], [6.79, 16.59, 37.05], [5.67, 15.1, 34.35], [2.32, 15.1, 34.35], [1.74, 13.43, 31.86], [6.71, 16.35, 31.76], [6.63, 15.03, 29.02], [2.9, 15.03, 28.75]], "largest_force_eV_per_A": 0.067}, "notes_on_the_results": {"warnings": ["The joined cell has rearranged, moving an atom of La in LaZn by 3.8 Å, and another search could end elsewhere.", "In the joined cell, through much of the slab of LaZn, some distances between neighbours have changed by about 0.4 Å beyond any strain, so it may no longer have the structure that is named."]}, "run_times": ["structure search with the learned potential PET-MAD and D3 (252 atoms): 723 s on 16 vCPUs (Intel Xeon).", "r²SCAN+rVV10 potentials and edges of a bulk crystal in our DFT code (32 atoms): 22 s on 16 vCPUs (Intel Xeon).", "HSE06 band edges of a bulk crystal in our DFT code (32 atoms): 7 s on 60 vCPUs (AMD EPYC).", "r²SCAN+rVV10 relaxation of a slab in our DFT code (252 atoms): 2,229 s on 60 vCPUs (Intel Xeon).", "r²SCAN+rVV10 single point of a slab in our DFT code (252 atoms): 312 s on 60 vCPUs (AMD EPYC).", "r²SCAN+rVV10 relaxation of a slab in our DFT code, 2 runs (60 to 192 atoms): 248 to 392 s each on 16 vCPUs (Intel Xeon).", "r²SCAN+rVV10 single point of a slab in our DFT code, 2 runs (60 to 192 atoms): 118 to 637 s each on 16 vCPUs (Intel Xeon)."]}